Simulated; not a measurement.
{"film": "amorphous In–Ga–Zn oxide (In:Ga:Zn = 2:2:1)", "defect": "one F in place of an O", "series": "F atoms in place of O in amorphous In–Ga–Zn oxide (In:Ga:Zn = 2:2:1), from site to site", "method": "Plane-wave PAW DFT in our DFT code, at the one k-point (¼, ¼, ¼) and at the film's own fixed lattice. r²SCAN found the structures, with the middle of a smooth cutoff at 330 eV in the searches and then at 540 eV. HSE06, DD-PBE0 and HISS are single points at those structures, at 510 eV. DD-PBE0 has 1/ε∞ = 0.278 of exact exchange, by the film's calculated ε∞, and HISS is a double range-separated hybrid. An even number of electrons was relaxed without spin, and then tested for a lower magnetic state in r²SCAN, but not in the hybrids. \"HSE06, relaxed\" is no single point, but has each structure converged again in HSE06. At each charge DFT relaxed starting structures about the site. Where a first round of those gave a form of the wanted sort, with an even number of electrons, a learned potential proposed more. The lowest form of that sort was taken, which needn't be the lowest in the cell. Where hops were searched, it then settled, step by step, into any lower minimum that it reaches with its charge kept, either over less than 0.2 eV or, if that minimum is no hop away, by a way no higher than its lowest hop. The film wasn't annealed about it. At +1 it's the ion F⁻ at the chosen O's site, or within 2.5 Å of it. At −1, r²SCAN searched for a form that traps two further electrons on metals, of which one lies within 4.2 Å of that site or of the ion. Where there is none, or the level (+1/−1) lies over the conduction edge, it's a shallow donor as far as this search shows, and any such trap is at most metastable. Its starts had the ion at or beside its site, so that form and level are for an ion that has had no time to diffuse away. Parting into a neutral vacancy and a distant ion is often lower, and is estimated apart, where both were calculated. That adds the vacancy's formation energy to that of the added ion that is its cell's lowest in r²SCAN, with no interaction or barrier. Charge 0 wasn't searched, since all three traps of one electron that we tested gave it to the band in a larger cell. A hop moves the defect by over 1.5 Å, or changes which anions are bonded to each other. It keeps its charge all the way, and in r²SCAN has a barrier back of at least 0.15 eV. Ways on which the charge leaves for a band weren't aimed at, and don't count. A move of under 2.5 Å counts only if the ion both loses a metal and gains one. Changing places with an O was hardly searched. A hop may only cross the void that it's in, and leaving that can take several times as much, so the lowest doesn't show how mobile it is. Its hops were aimed at places between the film's atoms. Most leave its own site vacant, though an O may move in. Those by way of a second vacancy, which may be far lower, weren't searched. A hop's barrier is r²SCAN's highest saddle over the start, with no zero-point energy or correction for images. Where it has several, those within 0.1 eV of that one were tested too, and some lower ones, as where its prefactor is large. Its rate adds the waiting time over any of them that lengthens the wait by a quarter or more in some method. An untested one may still be the slowest. A rate is along that one way, and counts no time in any minimum but the start. A hop's end may fall further. A single hop may be undone, so these aren't the activation energies of diffusion. Climbing-image nudged elastic bands (NEBs) ran towards the likeliest neighbouring minima. A saddle was sought at each hump, and any that converged was relaxed down both sides, until saddles, or NEBs with no hump, joined the two ends, or a few rounds had run. The lowest hops found are given, with each sort of end in turn. Rates are from harmonic transition-state theory with quantum modes and no thermal expansion, times Skodje and Truhlar's tunnelling factor for a parabolic barrier. A prefactor is one saddle's rate divided by exp(−barrier/kT), so it includes the zero-point energy, which the barrier leaves out. Every method's rate has r²SCAN's prefactor, in which any other mode within 15 cm⁻¹ of zero counts as 15. The modes are the whole cell's, at the lower cutoff. Structures and charges are r²SCAN's. A way that was still unjoined after a few rounds of NEBs was dropped, unless those put it under every joined hop, in which case more were run. In, Ga and Zn count as bonded to O, F or N within 2.65, 2.35 and 2.5 Å, and to Cl within 0.35 more. Two anions are bonded within 2.1 Å, or 2.3 with Cl. A metal's count of O leaves out an added O₂. Its bond to O is broken or made if it passes that length by 0.15 Å on both sides.", "film's_making": "The film is modelled by 8 cubic, periodic and stoichiometric cells of 168 atoms, with no surface and no hydrogen of their own. A learned potential cooled each from a melt, at 10 K/ps from 1,900 to 700 K, at no pressure. r²SCAN relaxed the cells to zero pressure, though a cube keeps a shear stress of about 1 GPa, and aged them: it put a vacancy (neutral, and +2) or a proton at each O, or a hydride beside each metal atom, relaxed, undid that and relaxed again, and kept any form that was over 0.04 eV lower with no O–O or metal–metal bond. A wider search can still find lower ones. A sputtered or ALD film isn't made so, and its structure may differ.", "known_errors": "At 14 sites of seven such defects in two compositions, r²SCAN's search was repeated with about twice the starts and paths. Two, of F and Cl in an O's place, found lower starts and hadn't ended. Of the others' 14 lowest barriers, eight stayed within 0.05 eV, and six fell, by 3 to 23%, so a lower hop is often missed. Converged again in cells four times as large, in r²SCAN at the lower cutoff, 13 barriers moved by 0.06 eV (root mean square; 4% of their mean), and one of them by about 20%. Another, which moves 26 atoms, didn't converge there. At the same structures, 94 r²SCAN barriers, none of them O₂'s, differed in VASP by 0.05 eV (root mean square; 4% of their mean), and the oxide ion's by 9%. Against the RPA at the same structures, 131 barriers of F, Cl, N₂ and the oxide ion differed by 8% in r²SCAN, 4% in HSE06, 5% in DD-PBE0 and 14% in HISS (root mean squares, over their mean of 1.3 eV). These defects' prefactors weren't tested, and nor was the harmonic approximation.", "lab_check": "We know of no measured barrier or rate that is surely this defect's, so these values are unchecked.", "cell": {"atoms": "In28 Ga28 Zn14 O98", "side_Å": 12.92, "film's_density_g/cm³": 5.88}, "site": "cell 1, site 137 (InGa2), an O that was chosen at random, apart from its cell's others, though its defect then led to a lower form of the cell", "charges": [{"charge": "+1", "start": {"it_is": "a fluoride ion", "its_anions": [{"atom": "F", "its_metals_(and_how_many_O_each_has)": "Ga at 1.97 Å (4 O), Ga at 2.14 Å (4 O)", "Bader_charge_e": -0.8}]}, "search": "36 relaxations at neighbouring places, 22 NEBs and 19 saddles, some of which may be the same", "hops": [{"hop": "F shifts within its site", "its_move_Å": 1.67, "its_metals": {"kept": "Ga", "lost": "Ga", "gained": "In"}, "from_its_site_at_the_start_and_the_end_Å": [1.5, 0.7], "an_O_ends_within_1_Å_of_where_it_was": false, "saddles_on_the_way": 2, "at_the_highest": "a rearrangement on the way", "film's_change": {"furthest_move": "F by 1.67 Å", "move_over_0.5_Å": "1 F, 4 O, 2 Zn and 2 In", "bonds_broken": "4 In–O, 2 Ga–O and 4 Zn–O", "bonds_made": "2 In–O, 1 Ga–O and 4 Zn–O"}, "saddle": {"its_unstable_mode_moves_most": "O", "its_anions": [{"atom": "F", "its_metals_(and_how_many_O_each_has)": "Ga at 1.93 Å (3 O), Ga at 2.10 Å (4 O)", "Bader_charge_e": -0.79}], "moving_O's_metals": "Zn at 1.90 Å (4 O), In at 2.03 Å (5 O), Zn at 2.13 Å (4 O)", "atoms_within_3.5_Å_of_the_moving_O_xyz": "O 0.00 0.00 0.00; Zn 1.17 0.11 -1.49; In -0.32 -1.34 1.49; Zn -0.78 1.95 -0.33; O -0.57 1.06 -2.24; Ga -1.76 -0.34 -1.97; F -2.04 -1.74 -0.67; O 1.06 -0.34 2.75; Ga 2.41 0.32 1.73; O -1.76 2.24 1.27; O 3.04 -1.05 0.59; O 2.54 2.00 1.08; O -1.89 -0.54 2.86; O 1.59 -1.22 -2.86", "imaginary_wavenumber_cm⁻¹": 112}, "end": {"it_is": "a fluoride ion", "its_anions": [{"atom": "F", "its_metals_(and_how_many_O_each_has)": "Ga at 1.88 Å (3 O), In at 2.35 Å (5 O)", "Bader_charge_e": -0.79}]}, "end_over_the_start_eV": {"r²SCAN": 0.27, "HSE06": 0.18, "DD-PBE0": 0.17, "HISS": 0.12, "HSE06, relaxed": 0.16}, "barrier_eV": {"r²SCAN": 0.58, "HSE06": 0.48, "DD-PBE0": 0.47, "HISS": 0.43, "HSE06, relaxed": 0.46}, "barrier's_range_across_methods": {"eV": 0.15, "percent_of_their_mean": 32}, "zero-point_change_eV": 0.03, "rates": {"100 °C": {"prefactor_THz": 0.67, "log10_of_the_rate_per_second": {"r²SCAN": 4.0, "HSE06": 5.3, "DD-PBE0": 5.5, "HISS": 6.0, "HSE06, relaxed": 5.6}, "range_in_decades": 2.1}, "250 °C": {"prefactor_THz": 0.78, "log10_of_the_rate_per_second": {"r²SCAN": 6.3, "HSE06": 7.2, "DD-PBE0": 7.4, "HISS": 7.8, "HSE06, relaxed": 7.5}, "range_in_decades": 1.5}, "400 °C": {"prefactor_THz": 0.84, "log10_of_the_rate_per_second": {"r²SCAN": 7.6, "HSE06": 8.3, "DD-PBE0": 8.4, "HISS": 8.7, "HSE06, relaxed": 8.5}, "range_in_decades": 1.2}}}], "barriers_of_the_other_hops_that_were_found,_in_r²SCAN_at_the_lower_cutoff_eV": [0.75, 1.66], "notes": ["While its hops were searched, it settled 0.23 eV under the first search's lowest form, in r²SCAN, and they start from there."]}], "note_on_the_runs": "A run of rough relaxations has up to four, with the time of all and the steps of the longest.", "run_times": ["rough r²SCAN relaxations of a search, in our DFT code, 30 runs (168 atoms): 243 to 1,860 s each on 4 vCPUs (AMD EPYC, Intel Xeon).", "rough r²SCAN bands, with their saddles and descents, in our DFT code, 65 runs (168 atoms): 168 to 7,727 s each on 4 vCPUs (AMD EPYC, Intel Xeon).", "r²SCAN saddle search and single point, in our DFT code (168 atoms): 318 s on 8 vCPUs (Intel Xeon).", "single points in HSE06, DD-PBE0, HISS, with the search for lower states, in our DFT code, 2 runs (168 atoms): 38 to 54 s each on one H100.", "HSE06 saddle search and single point, in our DFT code (168 atoms): 30 s on one H100.", "r²SCAN relaxation and single point, in our DFT code (168 atoms): 228 s on 8 vCPUs (AMD EPYC).", "HSE06 relaxation and single point, in our DFT code (168 atoms): 30 s on one H100.", "the whole cell's rough r²SCAN force constants, by finite differences, in our DFT code, 3 runs (168 atoms): 200 to 228 s each on one H100.", "single points in r²SCAN, HSE06, DD-PBE0, HISS, with the search for lower states, in our DFT code, 2 runs (168 atoms): 41 to 67 s each on one H100."]}